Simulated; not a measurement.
{"material": "Pm-3m ThTe(100) on Imma Zn₂SnO₄(001) [spinel (100)]", "family": "metals on semiconductors and insulators", "design": {"substrate": "Zn2SnO4", "film": "ThTe", "fit": 1}, "method": "One abrupt interface between two stoichiometric slabs in vacuum, at 0 K, with the film strained to the substrate. Indices are on the axes of each space group's standard setting. Each crystal was relaxed beforehand in r²SCAN+rVV10 in VASP. The learned potential PET-MAD ranked its faces and endings, and with D3 chose the arrangement, and but for magnetic metals and some other magnets set the film's thinning and inner displacements and each slab's far face, which DFT holds as they are. r²SCAN+rVV10 in our DFT code (PAW, 480 eV, dipole correction) relaxed up to 6 Å on each side of the interface, and the same atoms of each slab alone, for up to three pairs of endings. The values are those of the pair with the highest work of separation less the cost of its two cuts, which is the potential's less what the bare slabs gain in DFT. Band edges are those of the unstrained bulk crystals in HSE06, plus any spin–orbit shift from r²SCAN in VASP, lined up by the atoms' potentials in each slab's middle, and followed to the interface along any field there.", "check_against_measurements": {"summary": "The barriers were compared with published measurements on 249 pairs, whatever face was measured and with a pair's two barriers related by its measured gap, and were 0.45 eV off for electrons and 0.53 for holes (root mean square), with the largest misses on wide gaps. Their differences between two substrates under one metal beat predicting none, though for electrons only narrowly without the gaps of over 5 eV, but those between two metals on one substrate didn't: they were 0.44 eV off against 0.38, though 70% of those measured at 0.2 eV or more had the right sign. The works were compared with those of 62 pairs, mostly from liquid drops on ceramics or glass and then raised by 28% (the median by which the solid metals' calculated surface energies exceed their liquids' measured surface tensions), and were 0.76 J/m² too high on average, most of all on nitrides, SiC and diamond, and their differences were worse than predicting none (1.04 against 0.54 J/m²). The dipole is unchecked. Where two metals' barriers were calculated to differ by 0.65 eV or more, the measured difference was typically a third of that, so a ranking of metals is the calculation's, and may not hold in real contacts. The 25 electron barriers that were calculated at 0.6 eV or less, with 1.5 eV or more for holes, were 0.5 eV too low on average. About a fifth of the library was added after this comparison: most of its magnets, ordered alloys and semimetals, every crystal of over 24 atoms, and those with Pr, Nd or a noble gas. Eleven electron barriers with those metals, seven of them Cr's, were then 0.77 eV off, or 0.43 without Cr on BN, which was 2.2 eV too low. Three more were stopped unfinished.", "properties": {"electron barrier": {"bar": "missed, with an error in a change of substrate of 0.63 eV, against a bar of 0.40 and 1.31 for predicting no change", "least_change_taken_as_resolved": "0.65 eV"}, "hole barrier": {"bar": "missed, with an error in a change of substrate of 0.80 eV, against a bar of 0.40 and 1.71 for predicting no change", "least_change_taken_as_resolved": "0.8 eV"}}, "failed": {"a barrier's change between two metals on one substrate": "an error of 0.44 eV, against a bar of 0.40 and 0.38 for predicting no change", "work of separation": "an error in a change of 1.04 J/m², against a bar of 0.45 and 0.54 for predicting no change"}}, "known_limit": "Against measurements of liquid metals on crystals with a gap, this method's works of separation did worse than predicting no change. They are those of ideal, clean faces, and can be many times the measured ones, above all on diamond, SiC and nitrides. Our DFT code often warns that a k-mesh, which is shifted off Γ, lacks the crystal's symmetry. For 107 bulk crystals with that warning, the HSE06 gaps were within 0.1 eV of VASP's. Its effect on the slabs is untested.", "warnings": ["Zn₂SnO₄ is a small ordered cell, which stands for a crystal whose mixed atoms are usually disordered. Its gap and band edges may differ from a random one's by a few tenths of an eV.", "Nothing tests how far the two crystals would react in time, or whether this interface could be grown. Other faces, endings or oxygen contents can give very different values."], "caution": "Some of these results are doubtful; see the notes after them.", "substrate": {"formula": "Zn2SnO4", "space_group": "Imma", "lattice_lengths_A": [5.984, 6.236, 8.66], "face": "(001)", "cells_in_the_ending": 1, "outer_planes_before_relaxing": "Zn, Zn₂O₄ at 0.9 Å, Zn at 1.9 Å", "on_the_relaxed_bare_face": "each element's outermost atom lies at a depth of 0.0 Å for Zn, 0.0 Å for O and 2.5 Å for Sn", "hse06_gap_eV": 2.82, "r2scan_rvv10_gap_without_spin_orbit_coupling_eV": 1.53, "spin_orbit_coupling_included": true, "bare_ionisation_energy_eV": 6.92, "bare_electron_affinity_eV": 4.1}, "film": {"formula": "ThTe", "space_group": "Pm-3m", "lattice_lengths_A": [3.852, 3.852, 3.852], "face": "(100)", "cells_in_the_ending": 1, "outer_planes_before_relaxing": "Th, Te at 1.9 Å", "on_the_relaxed_bare_face": "each element's outermost atom lies at a depth of 0.0 Å for Th and 1.8 Å for Te", "note": "The lattice lengths are the unstrained crystal's, and the bare levels the strained film's.", "bare_work_function_eV": 3.97}, "fit": "5 cells of ThTe(100) on 2 of Zn₂SnO₄(001), with [02-1] along [110], in 74.6 Å² and 198 atoms; the film is strained by +2.4% and −1.7% in the plane and −0.1% along its normal", "values": {"electron_barrier_eV": -0.21, "hole_barrier_eV": 3.02, "work_of_separation_J_per_m2": 3.53, "shortest_distance_across_A": 2.14, "interface_dipole_eV": 0.07}, "standard_errors": {"electron_barrier_eV": 0.21, "hole_barrier_eV": 0.21, "interface_dipole_eV": 0.21}, "definitions": {"electron_barrier_eV": "The substrate's conduction edge less the Fermi level.", "hole_barrier_eV": "The Fermi level less the substrate's valence edge.", "work_of_separation_J_per_m2": "The energy to part the interface into two relaxed slabs, with the film still strained.", "shortest_distance_across_A": "The shortest distance between an atom of the substrate and one of the film.", "interface_dipole_eV": "How far joining raises the film's levels against the substrate's, from where a common vacuum level puts them.", "standard_errors": "Rough allowances for tied endings, a field in a slab, charge in r²SCAN's bands or a semimetal's gap on the k-mesh. They aren't statistical, and leave out the method's own error."}, "search": ["the learned potential PET-MAD, with D3's dispersion, relaxed 32 placings of 4 pairs of endings, and has a work of separation of 3.17 J/m² for this one", "Zn₂SnO₄ ends, before relaxing and in one cell of its face, in Zn, Zn₂O₄ at 0.9 Å, Zn at 1.9 Å", "ThTe ends, before relaxing and in one cell of its face, in Th, Te at 1.9 Å", "Zn₂SnO₄'s indices are on its ordered cell's axes, and its (001) is the (100) face of its parent spinel"], "other_endings": [], "bonding": "shortest distance across 2.14 Å (Th–O, the film's atom first); contacts within 1.17 times their covalent radii and 0.7 Å of both atoms' shortest: Th–O 12.1 per nm² at 2.14–2.38 Å, Th–Zn 1.3 per nm² at 2.84 Å", "structure": {"cell_A": [[5.984, 6.236, 0.0], [-5.984, 6.236, 0.0], [0.0, 0.0, 50.4]], "symbols": "O O Sn Sn O O Zn O O Zn Zn O O Zn O O Sn Sn O O Zn O O Zn Zn O O Zn O O Sn Sn O O Zn O O Zn Zn O O Zn O O Sn Sn O O Zn O O Zn Zn O O Zn O O Sn Sn O O Zn O O Zn Zn O O Zn O O Sn Sn O O Zn O O Zn Zn O O Zn O O Sn Sn O O Zn O O Zn Zn O O Zn O O Sn Sn O O Zn O O Zn Zn O O Zn O O Sn Sn O O Zn O O Zn Zn O O Zn O O Sn Sn O O Zn O O Zn Zn O O Zn O O Sn Sn O O Zn O O Zn Zn O O Zn O O Sn Sn O O Zn O O Zn Zn O O Zn Te Th Te Th Te Th Te Th Te Th Te Th Te Th Te Th Te Th Te Th Te Th Te Th Te Th Te Th Te Th", "substrate_atoms": 168, "positions_from_the_learned_potential_A": [[-1.34, 10.91, 7.34], [1.34, 4.68, 7.34], [-0.0, 12.47, 7.55], [-0.0, 3.12, 7.55], [1.32, 1.56, 7.4], [-1.32, 7.79, 7.4], [2.99, 4.67, 8.52], [-0.0, 0.1, 9.56], [-0.0, 3.01, 9.56], [-4.46, 7.79, 9.55], [-1.53, 7.79, 9.54], [-3.0, 9.27, 9.67], [-3.0, 6.32, 9.67], [-0.0, 4.68, 10.58], [-4.38, 7.79, 11.72], [-1.6, 7.79, 11.72], [-2.99, 9.35, 11.72], [-2.99, 6.24, 11.72], [4.38, 4.68, 11.76], [1.6, 4.68, 11.76], [0.0, 1.56, 12.95], [2.99, 3.22, 13.76], [2.99, 6.13, 13.76], [-1.5, 10.91, 13.89], [1.5, 4.68, 13.89], [0.0, 6.13, 14.02], [0.0, 3.22, 14.02], [-2.99, 7.79, 14.83], [-1.4, 10.91, 16.05], [1.4, 4.68, 16.05], [-5.98, 6.24, 16.05], [0.0, 3.12, 16.05], [1.4, 1.56, 16.06], [-1.4, 7.79, 16.06], [2.99, 4.68, 17.27], [0.0, 0.11, 18.09], [0.0, 3.01, 18.09], [-4.49, 7.79, 18.22], [-1.5, 7.79, 18.22], [-2.99, 9.25, 18.34], [-2.99, 6.34, 18.34], [0.0, 4.68, 19.16], [-4.39, 7.79, 20.38], [-1.59, 7.79, 20.38], [-2.99, 9.35, 20.38], [-2.99, 6.24, 20.38], [4.39, 4.68, 20.39], [1.59, 4.68, 20.39], [0.0, 1.56, 21.6], [2.99, 3.22, 22.42], [2.99, 6.13, 22.42], [-1.5, 10.91, 22.55], [1.5, 4.68, 22.55], [0.0, 6.13, 22.67], [0.0, 3.22, 22.67], [-2.99, 7.79, 23.49], [-1.4, 10.91, 24.71], [1.4, 4.68, 24.71], [-5.98, 6.24, 24.71], [0.0, 3.12, 24.71], [1.4, 1.56, 24.72], [-1.4, 7.79, 24.72], [2.99, 4.68, 25.93], [-0.01, 0.13, 26.77], [-0.0, 3.0, 26.78], [-4.49, 7.77, 26.85], [-1.51, 7.74, 26.82], [-2.99, 9.22, 26.95], [-3.01, 6.3, 27.08], [-0.04, 4.65, 27.81], [-4.36, 7.82, 29.09], [-1.56, 7.78, 28.98], [-2.92, 9.34, 28.95], [-3.01, 6.22, 29.12], [4.39, 4.74, 28.98], [1.63, 4.64, 29.04], [0.02, 1.42, 30.34], [-2.75, 9.44, 31.02], [3.0, 6.14, 31.13], [4.67, 4.99, 30.98], [1.62, 4.49, 31.08], [0.31, 6.04, 31.27], [0.09, 3.27, 31.28], [-4.26, 7.05, 32.04], [-1.34, 4.68, 7.34], [1.34, 10.91, 7.34], [-0.0, 6.23, 7.55], [-0.0, 9.36, 7.55], [1.32, 7.79, 7.4], [-1.32, 1.56, 7.4], [-2.99, 4.67, 8.52], [-0.0, 6.34, 9.56], [-0.0, 9.25, 9.56], [1.52, 7.79, 9.55], [4.45, 7.79, 9.54], [2.99, 9.27, 9.67], [2.99, 6.32, 9.67], [-0.0, 10.91, 10.58], [1.6, 7.79, 11.72], [4.38, 7.79, 11.72], [2.99, 9.35, 11.72], [2.99, 6.24, 11.72], [-1.6, 4.68, 11.76], [-4.38, 4.68, 11.76], [0.0, 7.79, 12.95], [-2.99, 3.22, 13.76], [-2.99, 6.13, 13.76], [-1.5, 4.68, 13.89], [-4.49, 4.68, 13.89], [0.0, 12.37, 14.02], [0.0, 9.46, 14.02], [2.99, 7.79, 14.83], [-1.4, 4.68, 16.05], [1.4, 10.91, 16.05], [0.0, 6.24, 16.05], [0.0, 9.35, 16.05], [1.4, 7.79, 16.06], [-1.4, 1.56, 16.06], [-2.99, 4.68, 17.27], [0.0, 6.34, 18.09], [0.0, 9.25, 18.09], [1.5, 7.79, 18.22], [-1.5, 1.56, 18.22], [2.99, 9.25, 18.34], [2.99, 6.34, 18.34], [0.0, 10.91, 19.16], [1.59, 7.79, 20.38], [4.39, 7.79, 20.38], [-2.99, 3.12, 20.38], [2.99, 6.24, 20.38], [-1.59, 4.68, 20.39], [-4.39, 4.68, 20.39], [0.0, 7.79, 21.6], [-2.99, 3.22, 22.42], [-2.99, 6.13, 22.42], [-1.5, 4.68, 22.55], [-4.49, 4.68, 22.55], [0.0, 12.37, 22.67], [0.0, 9.46, 22.67], [2.99, 7.79, 23.49], [-1.4, 4.68, 24.71], [1.4, 10.91, 24.71], [0.0, 6.24, 24.71], [0.0, 9.35, 24.71], [1.4, 7.79, 24.72], [-1.4, 1.56, 24.72], [-2.99, 4.68, 25.93], [-0.0, 6.32, 26.77], [-0.0, 9.24, 26.77], [1.49, 7.82, 26.83], [-1.51, 1.59, 26.84], [2.99, 9.28, 27.07], [2.99, 6.37, 26.98], [0.05, 10.92, 27.75], [1.56, 7.8, 28.99], [4.35, 7.81, 29.14], [2.96, 9.38, 29.09], [2.95, 6.27, 28.99], [-1.59, 4.66, 29.2], [-4.45, 4.69, 29.16], [-0.04, 7.58, 30.12], [2.57, 9.34, 31.13], [-2.7, 6.27, 31.16], [-1.29, 4.84, 31.31], [0.88, 10.4, 31.13], [-4.7, 5.14, 32.86], [-0.0, 8.41, 32.17], [-1.95, 2.08, 32.06], [0.46, 9.62, 43.06], [5.25, 5.87, 41.35], [0.47, 9.62, 39.3], [5.26, 5.86, 37.43], [0.42, 9.55, 35.49], [5.34, 6.0, 33.66], [-1.93, 2.13, 43.06], [-3.12, 4.62, 41.35], [-1.93, 2.13, 39.3], [-3.13, 4.62, 37.49], [-1.91, 2.05, 35.65], [-2.96, 4.46, 33.91], [-0.73, 5.87, 43.06], [-1.93, 8.36, 41.35], [-0.73, 5.88, 39.3], [-1.91, 8.39, 37.4], [-0.62, 5.96, 35.32], [-1.98, 8.83, 33.01], [2.86, 4.63, 43.06], [1.66, 7.12, 41.35], [2.86, 4.63, 39.3], [1.64, 7.09, 37.38], [2.84, 4.67, 35.33], [1.49, 6.92, 32.9], [-4.32, 7.12, 43.06], [0.47, 3.37, 41.35], [-4.32, 7.12, 39.3], [0.48, 3.42, 37.39], [-4.23, 7.14, 35.57], [0.38, 3.17, 33.49]], "relaxed_positions_A": [[-1.34, 10.91, 7.34], [1.34, 4.68, 7.34], [-0.0, 12.47, 7.55], [-0.0, 3.12, 7.55], [1.32, 1.56, 7.4], [-1.32, 7.79, 7.4], [2.99, 4.67, 8.52], [-0.0, 0.1, 9.56], [-0.0, 3.01, 9.56], [-4.46, 7.79, 9.55], [-1.53, 7.79, 9.54], [-3.0, 9.27, 9.67], [-3.0, 6.32, 9.67], [-0.0, 4.68, 10.58], [-4.38, 7.79, 11.72], [-1.6, 7.79, 11.72], [-2.99, 9.35, 11.72], [-2.99, 6.24, 11.72], [4.38, 4.68, 11.76], [1.6, 4.68, 11.76], [0.0, 1.56, 12.95], [2.99, 3.22, 13.76], [2.99, 6.13, 13.76], [-1.5, 10.91, 13.89], [1.5, 4.68, 13.89], [0.0, 6.13, 14.02], [0.0, 3.22, 14.02], [-2.99, 7.79, 14.83], [-1.4, 10.91, 16.05], [1.4, 4.68, 16.05], [-5.98, 6.24, 16.05], [0.0, 3.12, 16.05], [1.4, 1.56, 16.06], [-1.4, 7.79, 16.06], [2.99, 4.68, 17.27], [0.0, 0.11, 18.09], [0.0, 3.01, 18.09], [-4.49, 7.79, 18.22], [-1.5, 7.79, 18.22], [-2.99, 9.25, 18.34], [-2.99, 6.34, 18.34], [0.0, 4.68, 19.16], [-4.39, 7.79, 20.38], [-1.59, 7.79, 20.38], [-2.99, 9.35, 20.38], [-2.99, 6.24, 20.38], [4.39, 4.68, 20.39], [1.59, 4.68, 20.39], [0.0, 1.56, 21.6], [2.99, 3.22, 22.42], [2.99, 6.13, 22.42], [-1.5, 10.91, 22.55], [1.5, 4.68, 22.55], [0.0, 6.13, 22.67], [0.0, 3.22, 22.67], [-2.99, 7.79, 23.49], [-1.4, 10.91, 24.71], [1.4, 4.68, 24.71], [-5.98, 6.24, 24.71], [0.0, 3.12, 24.71], [1.4, 1.56, 24.72], [-1.4, 7.79, 24.72], [2.99, 4.68, 25.93], [-0.01, 0.12, 26.76], [0.01, 3.02, 26.75], [-4.5, 7.8, 26.91], [-1.54, 7.76, 26.83], [-2.99, 9.26, 27.01], [-3.04, 6.32, 27.04], [-0.04, 4.67, 27.82], [-4.36, 7.83, 29.1], [-1.63, 7.77, 28.98], [-2.94, 9.37, 29.04], [-3.02, 6.19, 29.09], [4.42, 4.73, 29.06], [1.62, 4.67, 29.06], [0.1, 1.44, 30.45], [-2.82, 9.46, 31.08], [2.97, 6.22, 30.99], [4.87, 5.5, 31.15], [1.43, 4.6, 31.11], [0.24, 6.24, 31.22], [0.24, 3.15, 31.62], [-3.97, 7.19, 32.42], [-1.34, 4.68, 7.34], [1.34, 10.91, 7.34], [-0.0, 6.23, 7.55], [-0.0, 9.36, 7.55], [1.32, 7.79, 7.4], [-1.32, 1.56, 7.4], [-2.99, 4.67, 8.52], [-0.0, 6.34, 9.56], [-0.0, 9.25, 9.56], [1.52, 7.79, 9.55], [4.45, 7.79, 9.54], [2.99, 9.27, 9.67], [2.99, 6.32, 9.67], [-0.0, 10.91, 10.58], [1.6, 7.79, 11.72], [4.38, 7.79, 11.72], [2.99, 9.35, 11.72], [2.99, 6.24, 11.72], [-1.6, 4.68, 11.76], [-4.38, 4.68, 11.76], [0.0, 7.79, 12.95], [-2.99, 3.22, 13.76], [-2.99, 6.13, 13.76], [-1.5, 4.68, 13.89], [-4.49, 4.68, 13.89], [0.0, 12.37, 14.02], [0.0, 9.46, 14.02], [2.99, 7.79, 14.83], [-1.4, 4.68, 16.05], [1.4, 10.91, 16.05], [0.0, 6.24, 16.05], [0.0, 9.35, 16.05], [1.4, 7.79, 16.06], [-1.4, 1.56, 16.06], [-2.99, 4.68, 17.27], [0.0, 6.34, 18.09], [0.0, 9.25, 18.09], [1.5, 7.79, 18.22], [-1.5, 1.56, 18.22], [2.99, 9.25, 18.34], [2.99, 6.34, 18.34], [0.0, 10.91, 19.16], [1.59, 7.79, 20.38], [4.39, 7.79, 20.38], [-2.99, 3.12, 20.38], [2.99, 6.24, 20.38], [-1.59, 4.68, 20.39], [-4.39, 4.68, 20.39], [0.0, 7.79, 21.6], [-2.99, 3.22, 22.42], [-2.99, 6.13, 22.42], [-1.5, 4.68, 22.55], [-4.49, 4.68, 22.55], [0.0, 12.37, 22.67], [0.0, 9.46, 22.67], [2.99, 7.79, 23.49], [-1.4, 4.68, 24.71], [1.4, 10.91, 24.71], [0.0, 6.24, 24.71], [0.0, 9.35, 24.71], [1.4, 7.79, 24.72], [-1.4, 1.56, 24.72], [-2.99, 4.68, 25.93], [-0.01, 6.34, 26.76], [-0.02, 9.25, 26.75], [1.5, 7.84, 26.83], [-1.49, 1.6, 26.87], [3.0, 9.27, 27.02], [3.0, 6.36, 26.94], [0.02, 10.92, 27.8], [1.61, 7.8, 28.95], [4.4, 7.81, 29.06], [3.03, 9.37, 29.08], [3.0, 6.25, 28.94], [-1.61, 4.67, 29.04], [-4.45, 4.61, 29.14], [-0.04, 7.72, 29.96], [2.68, 9.21, 31.14], [-3.08, 6.01, 31.1], [-1.39, 5.76, 32.26], [1.27, 10.83, 31.27], [-4.64, 5.05, 33.29], [0.05, 8.81, 31.8], [-1.69, 2.92, 32.32], [0.77, 9.5, 43.62], [5.56, 5.75, 41.9], [0.77, 9.5, 39.85], [5.54, 5.76, 37.9], [0.64, 9.38, 35.94], [5.54, 6.15, 34.01], [-1.63, 2.02, 43.62], [-2.82, 4.51, 41.9], [-1.62, 2.02, 39.85], [-2.82, 4.51, 38.06], [-1.6, 2.07, 36.17], [-2.87, 4.56, 34.55], [-0.43, 5.76, 43.62], [-1.62, 8.25, 41.9], [-0.43, 5.76, 39.85], [-1.62, 8.25, 37.91], [-0.39, 5.72, 36.13], [-1.8, 9.25, 32.94], [3.16, 4.51, 43.62], [1.97, 7.0, 41.9], [3.17, 4.51, 39.85], [1.95, 7.0, 37.9], [3.18, 4.5, 35.96], [1.74, 7.42, 32.39], [-4.02, 7.01, 43.62], [0.77, 3.26, 41.9], [-4.02, 7.01, 39.85], [0.8, 3.29, 37.95], [-4.05, 7.09, 36.12], [0.65, 3.38, 33.86]], "largest_force_eV_per_A": 0.066}, "notes_on_the_results": {"warnings": ["The Fermi level has reached r²SCAN's own conduction band, whose carriers hold it back, so the barriers are less sure. The edges are read just behind the relaxed atoms.", "A negative barrier's size isn't reliable, since the edges were corrected after the charge had settled, and the k-mesh misses the band's extremum. It means that there is little or no barrier, and that the other is about the gap.", "The joined cell has rearranged, moving an atom of O in Zn₂SnO₄ by 2.6 Å and an atom of Th in ThTe by 1.8 Å, and another search could end elsewhere.", "The crystals have begun to react or mix, and the values include that. These atoms have lost at least half of their shortest bonds to their own crystal, and are bonded to the other: 1 O of Zn₂SnO₄ (from Zn to Th), 2 Zn of Zn₂SnO₄ (from O to Th) and 1 Th of ThTe (from Te to O)."]}, "run_times": ["structure search with the learned potential PET-MAD and D3 (198 atoms): 617 s on 16 vCPUs (AMD EPYC).", "r²SCAN+rVV10 potentials and edges of a bulk crystal in our DFT code (14 atoms): 10 s on 16 vCPUs (AMD EPYC).", "HSE06 band edges of a bulk crystal in our DFT code (14 atoms): 15 s on 16 vCPUs (AMD EPYC).", "r²SCAN+rVV10 relaxation of a slab in our DFT code, 3 runs (30 to 198 atoms): 27 to 2,893 s each on 16 vCPUs (AMD EPYC, Intel Xeon).", "r²SCAN+rVV10 single point of a slab in our DFT code (198 atoms): 249 s on 60 vCPUs (Intel Xeon).", "r²SCAN+rVV10 single point of a slab in our DFT code (168 atoms): 270 s on 16 vCPUs (Intel Xeon).", "r²SCAN+rVV10 single point of a slab in our DFT code (30 atoms): 82 s on 16 vCPUs (AMD EPYC)."]}